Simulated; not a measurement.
{"subject": "Segregation of Ta to the Σ19 (116)[1-10] symmetric tilt boundary of Mo (bcc)", "series": ["Guests at the Σ19 (116)[1-10] symmetric tilt boundary of Mo (bcc), in which the guest changes", "Ta at the grain boundaries of Mo (bcc), in which the boundary changes", "Ta at the Σ19 (116)[1-10] symmetric tilt boundary of bcc metals, in which the host changes"], "method": "Plane-wave PAW r²SCAN, at a cutoff of 450 eV, with no spin–orbit coupling, zero-point energy or entropy. The periodic cell has 108 sites and one guest for every 0.61 nm² of the boundary, 8.2 Å from its images. Its size is fixed, and its second boundary, whose atoms are held, is 14.1 Å away. The learned potential PET-MAD proposed forms at the boundary from 30 starts. r²SCAN relaxed 7 of those forms, mostly the likeliest to be lowest. The perfect crystal, in a cell of 128 sites, was searched likewise. The starts had the guest both on sites and in holes, and an atom that it replaces goes to the perfect crystal. A guest beside a vacancy wasn't tried, and a large one may lie lower there. Relaxations ran to 0.015 eV/Å, looser than the program's default, on 6 k-points with a Gaussian smearing of 0.25 eV. Each energy is a single point on 32 k-points, at a smearing of 0.15 eV, with a search for lower electronic states, extrapolated to no smearing. In those the program solves a few k-points and interpolates to the rest, which isn't its default, and the search's trials take a coarser mesh. The other cells' meshes are about as dense. The other methods are such single points on r²SCAN's lowest structures, scaled to their own volume of Mo: PBEsol (300 eV, lengths × 0.9932) and RPBE (300 eV, lengths × 1.008). Neighbours are an element's atoms up to 1.25 times as far as its nearest. A segregation energy is a form's energy less that of the guest's lowest form in the perfect crystal, so a negative one means that the boundary binds it. Whether the guest would dissolve or precipitate isn't tested.", "known_errors": "In our tests on 14 cases in metals, twice the area moved the lowest segregation energy by 0.04 eV on average (6% of the mean size, and at most 0.20 eV), and the change in the work of separation by 0.05 eV on average (5% of the mean size, and at most 0.39 eV). Harder searches on other potentials found a form over 0.05 eV lower, in the bulk or at the boundary, in none of 40 random cases, and on the faces in 1 of 40.", "lab_check": "This sort missed its lab check, of segregation energies in metals. Differences between guests' enthalpies in one metal were off by 0.43 eV, or 139% of their measured size. The median of three of our higher-energy boundaries stood for a polycrystal. Ours is the lowest site's energy at 0 K, while a measurement is made hot, and averages over many sites.", "clean_boundary": {"method": "r²SCAN", "crystal": "bcc", "sigma": 19, "disorientation_deg": 26.53, "energy_J_m2": 2.155, "excess_volume_A": 0.3, "work_of_separation_J_m2": 4.65, "roomiest_hole_radius_A": 2.23, "roomiest_hole_radius_in_the_bulk_A": 1.76, "repeat_in_coincidence_cells": 1, "found_by": "A search of 2,052 trials on interatomic potentials, ranked by the learned PET-MAD, varied the grains' slide, the boundary's number of atoms and its repeat, at the crystal's composition. r²SCAN relaxed the lowest candidates, and this is the lowest of those that ended soundly, or the simplest that ties with it. Another form lies within 3% of its energy."}, "in_the_perfect_crystal": [{"form": "in place of Mo", "r²SCAN": {"site_without_the_guest": {"neighbours": "14 Mo at a mean 2.91 Å", "Voronoi_volume_A3": 15.6}, "guest_to_neighbours_A": {"Mo": [2.75, 2.75, 2.75, 2.75, 2.75, 2.75, 2.75, 2.75, 3.15, 3.15, 3.15, 3.15, 3.15, 3.15]}, "guest_Voronoi_volume_A3": 15.9, "largest_move_of_the_host_A": 0.02, "guest_Bader_charge_e": 0.61}}], "at_the_boundary": [{"form": "in place of Mo, 1.0 Å from the plane (the roomiest site)", "such_places_per_nm2": 3.27, "r²SCAN": {"site_without_the_guest": {"neighbours": "11 Mo at a mean 2.99 Å", "Voronoi_volume_A3": 19.6}, "guest_to_neighbours_A": {"Mo": [2.65, 2.82, 2.94, 2.94, 3.05, 3.1, 3.1, 3.11, 3.27, 3.27, 3.29, 3.29]}, "guest_Voronoi_volume_A3": 20.1, "largest_move_of_the_host_A": 0.13, "guest_Bader_charge_e": 0.76, "segregation_energy_eV": -0.21}}, {"form": "in place of Mo, 0.5 Å from the plane", "such_places_per_nm2": 3.27, "r²SCAN": {"site_without_the_guest": {"neighbours": "14 Mo at a mean 2.96 Å", "Voronoi_volume_A3": 16.9}, "guest_to_neighbours_A": {"Mo": [2.77, 2.77, 2.84, 2.84, 2.84, 2.86, 2.86, 2.92, 3.1, 3.1, 3.13, 3.13, 3.24, 3.32]}, "guest_Voronoi_volume_A3": 17.4, "largest_move_of_the_host_A": 0.06, "guest_Bader_charge_e": 0.61, "segregation_energy_eV": -0.03}}, {"form": "in place of Mo, 1.6 Å from the plane", "such_places_per_nm2": 3.27, "r²SCAN": {"site_without_the_guest": {"neighbours": "11 Mo at a mean 2.92 Å", "Voronoi_volume_A3": 18.3}, "guest_to_neighbours_A": {"Mo": [2.67, 2.79, 2.87, 2.87, 2.94, 2.96, 3.08, 3.08, 3.21, 3.21]}, "guest_Voronoi_volume_A3": 19.8, "largest_move_of_the_host_A": 0.26, "guest_Bader_charge_e": 0.71, "segregation_energy_eV": -0.01}}, {"form": "in place of Mo, 3.8 Å from the plane", "such_places_per_nm2": 3.27, "r²SCAN": {"site_without_the_guest": {"neighbours": "14 Mo at a mean 2.90 Å", "Voronoi_volume_A3": 15.5}, "guest_to_neighbours_A": {"Mo": [2.71, 2.73, 2.73, 2.73, 2.73, 2.74, 2.82, 2.83, 2.97, 3.12, 3.15, 3.15, 3.16, 3.16]}, "guest_Voronoi_volume_A3": 15.8, "largest_move_of_the_host_A": 0.04, "guest_Bader_charge_e": 0.65, "segregation_energy_eV": 0.06}}, {"form": "in place of Mo, 1.1 Å from the plane", "such_places_per_nm2": 3.27, "r²SCAN": {"site_without_the_guest": {"neighbours": "10 Mo at a mean 2.84 Å", "Voronoi_volume_A3": 16.5}, "guest_to_neighbours_A": {"Mo": [2.65, 2.74, 2.76, 2.76, 2.82, 2.82, 2.96, 3.06, 3.07, 3.07, 3.21, 3.21, 3.26, 3.27]}, "guest_Voronoi_volume_A3": 17.1, "largest_move_of_the_host_A": 0.07, "guest_Bader_charge_e": 0.6, "segregation_energy_eV": 0.06}}, {"form": "in place of Mo, 2.6 Å from the plane", "such_places_per_nm2": 3.27, "r²SCAN": {"site_without_the_guest": {"neighbours": "13 Mo at a mean 2.90 Å", "Voronoi_volume_A3": 16.3}, "guest_to_neighbours_A": {"Mo": [2.66, 2.76, 2.78, 2.78, 2.82, 2.82, 2.83, 2.84, 3.09, 3.09, 3.17, 3.17, 3.23]}, "guest_Voronoi_volume_A3": 16.8, "largest_move_of_the_host_A": 0.07, "guest_Bader_charge_e": 0.57, "segregation_energy_eV": 0.13}}, {"form": "in place of Mo, 0.5 Å from the plane (the tightest site)", "such_places_per_nm2": 3.27, "r²SCAN": {"site_without_the_guest": {"neighbours": "11 Mo at a mean 2.75 Å", "Voronoi_volume_A3": 14.7}, "guest_to_neighbours_A": {"Mo": [2.62, 2.62, 2.65, 2.65, 2.66, 2.68, 2.68, 2.81, 2.95, 3.14, 3.14]}, "guest_Voronoi_volume_A3": 15.4, "largest_move_of_the_host_A": 0.11, "guest_Bader_charge_e": 0.34, "segregation_energy_eV": 0.61}}], "lowest_form": {"segregation_energy_eV": {"r²SCAN": -0.21, "PBEsol": -0.25, "RPBE": -0.2}, "agreement": "The methods agree on the sign. In r²SCAN, PBEsol and RPBE the boundary binds the guest. They span 0.05 eV, or 20% of the largest."}, "cohesion": {"method": "The cell is parted at the weakest cut that was found for the clean boundary (others may be as weak) by 13 Å of vacuum, with a dipole correction, and relaxed. The change in the work of separation is the guest's energy on the faces less that in its lowest form at the boundary (Rice and Wang's measure), so a positive one strengthens it and a negative one embrittles it. This is ideal brittle parting, with no plasticity, and it matters only as far as the guest gathers there. r²SCAN relaxed 5 of the potential's forms on the faces. Some places that would also draw an added Mo atom out of the perfect crystal aren't counted for an added guest.", "lab_check": "This sort passed its lab check, of the sign of a guest's effect on cohesion in metals. Most of those measurements are loose, and the size of the change is unchecked.", "with_the_guest_in_its_lowest_form_on_or_just_under_either_face": {"form": "in place of Mo, 2.9 Å beneath the outermost plane of a face", "r²SCAN": {"site_without_the_guest": {"neighbours": "14 Mo at a mean 2.89 Å", "Voronoi_volume_A3": 15.3}, "guest_to_neighbours_A": {"Mo": [2.64, 2.73, 2.74, 2.74, 2.74, 2.78, 2.78, 2.78, 2.98, 3.14, 3.15, 3.15, 3.16, 3.16]}, "guest_Voronoi_volume_A3": 15.7, "largest_move_of_the_host_A": 0.06, "guest_Bader_charge_e": 0.7, "change_in_work_function_eV": 0.04, "segregation_energy_eV": 0.09}, "change_in_work_of_separation_eV_per_guest": {"r²SCAN": 0.3, "PBEsol": 0.34, "RPBE": 0.29}, "at_this_coverage": {"r²SCAN": {"J_m2": 0.08, "percent_of_the_clean_work": 1.7}}, "agreement": "The methods agree on the sign. In r²SCAN, PBEsol and RPBE it raises the work of separation of the boundary. They span 0.05 eV, or 15% of the largest."}, "with_the_guest_left_where_that_cut_finds_it": {"form": "in place of Mo, 0.8 Å beneath the outermost plane of a face, though open to the vacuum", "r²SCAN": {"site_without_the_guest": {"neighbours": "8 Mo at a mean 2.81 Å"}, "guest_to_neighbours_A": {"Mo": [2.66, 2.72, 2.74, 2.74, 2.78, 3.11, 3.11, 3.13, 3.13, 3.16]}, "largest_move_of_the_host_A": 0.14, "guest_Bader_charge_e": 0.5, "change_in_work_function_eV": 0.04, "segregation_energy_eV": 0.21}, "change_in_work_of_separation_eV_per_guest": {"r²SCAN": 0.42, "PBEsol": 0.4, "RPBE": 0.39}, "at_this_coverage": {"r²SCAN": {"J_m2": 0.11, "percent_of_the_clean_work": 2.4}}, "agreement": "The methods agree on the sign. In r²SCAN, PBEsol and RPBE it raises the work of this parting, which isn't the easiest. They span 0.03 eV, or 7% of the largest."}}, "structure": {"about": "The lowest form at the boundary, relaxed in r²SCAN, in Å, from the guest outwards. The boundary is normal to z.", "cell": [[4.456, 6.867, 0.0], [-4.456, 6.867, 0.0], [0.0, 0.0, 28.196]], "atoms": "Ta 0.00 0.00 0.00; Mo 0.00 -2.63 -0.29; Mo 0.00 2.44 1.41; Mo 2.24 0.33 1.87; Mo -2.24 0.33 1.87; Mo 0.00 2.39 -1.89; Mo -2.21 2.16 -0.28; Mo 2.21 2.16 -0.28; Mo 0.00 -1.81 2.53; Mo -2.23 0.31 -2.37; Mo 2.23 0.31 -2.37; Mo 2.22 -2.16 1.11; Mo -2.22 -2.16 1.11; Mo 0.00 0.69 3.43; Mo -2.21 -2.18 -1.64; Mo 2.21 -2.18 -1.64; Mo 0.00 -1.83 -3.02; Mo 0.00 0.65 -3.92; Mo 0.00 4.35 -0.28; Mo 2.22 2.84 2.96; Mo -2.23 2.84 2.96; Mo 0.00 -4.45 1.44; Mo 2.23 -1.47 4.03; Mo -2.23 -1.47 4.03; Mo 0.00 -4.55 -1.87; Mo -2.23 2.79 -3.45; Mo 2.23 2.79 -3.45; Mo -2.23 -1.50 -4.53; Mo 2.23 -1.50 -4.53; Mo 0.00 3.21 4.50; Mo 2.22 1.05 4.99; Mo -2.23 1.05 4.99; Mo 0.00 -1.11 5.53; Mo 0.00 5.04 2.54; Mo 0.00 -3.65 4.50; Mo 0.00 5.03 -3.02; Mo 0.00 3.17 -4.98; Mo -2.23 1.00 -5.50; Mo 2.23 1.00 -5.50; Mo 0.00 -1.17 -6.02; Mo 0.00 -3.70 -4.98; Mo 0.00 1.41 6.52; Mo 0.00 -6.84 0.22; Mo 0.00 -6.18 3.44; Mo 0.00 1.35 -7.01; Mo 2.23 -3.28 6.04; Mo -2.23 -3.28 6.04; Mo 0.00 -6.22 -3.94; Mo 2.23 -0.74 7.08; Mo -2.23 -0.74 7.08; Mo 2.23 -3.34 -6.52; Mo -2.23 -3.34 -6.52; Mo 2.23 -0.81 -7.56; Mo -2.23 -0.81 -7.56; Mo 0.00 5.76 5.53; Mo 0.00 -2.91 7.57; Mo 0.00 5.70 -6.03; Mo 0.00 -5.46 6.53; Mo 0.00 3.95 7.57; Mo 2.23 1.78 8.07; Mo -2.23 1.78 8.07; Mo 0.00 -2.98 -8.06; Mo 0.00 -0.38 8.60; Mo 0.00 -5.52 -7.02; Mo 0.00 3.88 -8.06; Mo 2.23 1.71 -8.56; Mo -2.23 1.71 -8.56; Mo 0.00 -0.45 -9.11; Mo 2.23 -2.54 9.12; Mo -2.23 -2.54 9.12; Mo 0.00 2.12 9.55; Mo 2.23 -2.62 -9.59; Mo -2.23 -2.62 -9.59; Mo 0.00 2.06 -10.07; Mo 2.23 -0.01 10.17; Mo -2.23 -0.01 10.17; Mo 0.00 -4.74 9.55; Mo 0.00 6.49 8.60; Mo 0.00 -2.15 10.64; Mo 2.23 -0.10 -10.65; Mo -2.23 -0.10 -10.65; Mo 0.00 6.42 -9.11; Mo 0.00 -4.81 -10.07; Mo 0.00 -2.26 -11.14; Mo 2.23 2.48 11.05; Mo -2.23 2.48 11.05; Mo 0.00 4.72 10.65; Mo 0.00 0.33 11.72; Mo 2.23 2.39 -11.55; Mo -2.23 2.39 -11.56; Mo 0.00 4.61 -11.14; Mo 0.00 0.25 -12.23; Mo 2.23 -1.72 12.26; Mo -2.23 -1.72 12.26; Mo 0.00 2.84 12.43; Mo 2.23 -1.86 -12.67; Mo -2.23 -1.86 -12.67; Mo 0.00 -4.02 12.43; Mo 0.00 2.75 -13.00; Mo 0.00 -6.54 11.72; Mo 0.00 -4.12 -13.00; Mo 0.00 -6.62 -12.23; Mo 0.00 -1.58 13.82; Mo 2.23 0.54 -13.85; Mo -2.23 0.54 -13.85; Mo 2.23 3.11 13.81; Mo -2.23 3.11 13.81; Mo 0.00 5.28 13.82"}, "run_times": ["relaxations with the learned potential PET-MAD, which propose the guest's sites, 3 runs (108 to 128 atoms): 64 to 264 s each on 16 vCPUs (AMD EPYC).", "r²SCAN relaxation, 20 runs (108 to 129 atoms): 153 to 1,231 s each on 8 vCPUs (AMD EPYC, AMD EPYC 9755, Intel Xeon).", "r²SCAN single point, with a search for lower electronic states, in the DFT code, 12 runs (108 to 128 atoms): 340 to 1,606 s each on 16 vCPUs (AMD EPYC, AMD EPYC 9755, Intel Xeon).", "r²SCAN single point, with a search for lower electronic states, in the DFT code, 2 runs (108 to 128 atoms): 33 to 53 s each on one H200.", "PBEsol stresses of the perfect crystal, for its lattice, in the DFT code (1 atoms): 5 s on 16 vCPUs (AMD EPYC).", "PBEsol single point, with a search for lower electronic states, in the DFT code (128 atoms): 24 s on one H200.", "PBEsol single point, with a search for lower electronic states, in the DFT code (128 atoms): 144 s on 16 vCPUs (AMD EPYC).", "RPBE stresses of the perfect crystal, for its lattice, in the DFT code (1 atoms): 4 s on 16 vCPUs (AMD EPYC).", "RPBE single point, with a search for lower electronic states, in the DFT code (128 atoms): 18 s on one H200.", "RPBE single point, with a search for lower electronic states, in the DFT code (128 atoms): 100 s on 16 vCPUs (AMD EPYC).", "PBEsol single point, with a search for lower electronic states, in the DFT code, 5 runs (108 atoms): 258 to 1,122 s each on 8 vCPUs (AMD EPYC, Intel Xeon).", "RPBE single point, with a search for lower electronic states, in the DFT code, 5 runs (108 atoms): 604 to 2,362 s each on 8 vCPUs (AMD EPYC, Intel Xeon)."]}